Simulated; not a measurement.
{"title": "Diffusion of Cd through NiSi₂, as an interstitial", "series": ["Cd in silicides, between the sites", "Guests in NiSi₂, between the sites"], "method": "Plane-wave PAW DFT in our DFT code, in a neutral periodic cell of the ideal crystal, of fixed size, at 0 K, with no zero-point energy or spin–orbit coupling. The learned potential PET-MAD-S 1.6 proposed starting structures, and gives none of the values. r²SCAN relaxed them with quicker settings: a 2×2×2 k-mesh, a smearing of 0.2 eV, coarser grids, larger cores for a host's late metals, and plane waves that fade out around 390 eV. r²SCAN's energies are single points at those structures, on a 5×5×5 mesh (interpolated from a coarser one) with that cutoff at 510 eV and a search for lower electronic and magnetic states, and are extrapolated from a smearing of 0.1 eV to none. PBEsol, RPBE and optB86b-vdW gave single points on the coarse mesh, with spin only where r²SCAN has moments and with those structures stretched to each one's own lattice, and take r²SCAN's correction for the mesh.", "search": "The potential found 12 forms and tried 78 paths between them. r²SCAN then made 17 relaxations, screened the saddles that could matter by single points, and made 5 climbing-image elastic bands, from bent starts. No saddle's vibrations were calculated. The search lets the guest push out a host atom that stays near, but adds no other defect to the ideal crystal. This is diffusion through the perfect lattice, while in a real film grain boundaries are often much faster.", "definitions": "The migration barrier is the highest saddle of the lowest path found on which the guest can travel without end, over the defect's lowest form. The highest saddle over the guest's own element is the solution energy plus the barrier. The guest comes from hexagonal close-packed Cd. A relaxation volume is by how much the defect would swell a free crystal, and directions are on the conventional cell's three axes.", "known_errors": "Interstitials' barriers in compounds haven't been checked against measurements. In tests, a final mesh 1.6 times as dense moved 9 barriers by 0.01 eV on average (0.4% of their size, and 0.03 eV at most), and 21 vacancies' formation energies by 0.03 eV on average (1.4% of their size, and 0.13 eV at most). Cells of twice the size moved 14 barriers by 0.09 eV on average (3.0% of their size, and 0.39 eV at most), and 12 vacancies' formation energies by 0.07 eV on average (2.3% of their size, and 0.29 eV at most). VASP in our DFT code's place moved 7 barriers by 0.01 eV on average (0.3% of their size, and 0.02 eV at most), and 4 vacancies' formation energies by 0.01 eV on average (0.3% of their size, and 0.02 eV at most). The search can miss a lower path or form. Of 53 routes that a test searched again, twice as hard and with other potentials, 4 ended with a saddle or a resting form over 0.1 eV lower, and 2 with one that much higher, by up to 23% of the barrier. ", "host": {"name": "NiSi₂", "structure": "fluorite", "space_group": "Fm-3m (225)", "r²SCAN lattice constants, Å": [5.386, 5.386, 5.386], "r²SCAN bulk modulus, GPa": 161, "supercell": "192 sites, at least 15.23 Å from their images", "formation energy, eV per atom": {"r²SCAN": -0.35, "PBEsol": -0.45, "RPBE": -0.31, "optB86b-vdW": -0.33}, "r²SCAN mean Bader charges, e": {"Ni": -0.97, "Si": 0.49}, "r²SCAN chemical potentials, in eV from the pure elements'": {"Ni-rich (where Si vacancies cost nothing)": {"Ni": -0.71, "Si": -0.17}, "Si-rich": {"Ni": -1.05, "Si": 0.0}}}, "values": {"migration barrier, eV": {"r²SCAN": 1.92, "PBEsol": 1.75, "RPBE": 1.67, "optB86b-vdW": 1.69}, "solution energy, eV": {"r²SCAN": 5.13, "PBEsol": 4.49, "RPBE": 4.35, "optB86b-vdW": 4.41}, "highest saddle over the guest's own element, eV": {"r²SCAN": 7.05, "PBEsol": 6.24, "RPBE": 6.02, "optB86b-vdW": 6.1}, "directions": "That barrier is for travel in all three dimensions.", "agreement": "r²SCAN, PBEsol, RPBE and optB86b-vdW put the migration barrier from 1.67 to 1.92 eV, a spread of 13% of r²SCAN's value."}, "rates": {"about": "Each is log₁₀ of a rate in s⁻¹, as ν exp(−E/kT) with that functional's energy. ν is 3.4 THz, the frequency in a sine-shaped well of the limiting hop's r²SCAN height, length and mass. That leaves out the entropy and the number of equivalent hops, which can add two or more decades, and an error of 0.1 eV is 0.75 decades at 400 °C.", "one interstitial's passages over the highest saddle": {"100 °C": {"r²SCAN": -13.5, "PBEsol": -11.2, "RPBE": -10.0, "optB86b-vdW": -10.2}, "400 °C": {"r²SCAN": -1.9, "PBEsol": -0.6, "RPBE": 0.0, "optB86b-vdW": -0.1}, "800 °C": {"r²SCAN": 3.5, "PBEsol": 4.3, "RPBE": 4.7, "optB86b-vdW": 4.6}}}, "the lowest form, in r²SCAN": {"form": "The guest is on a site of Si, 0.1 Å from its centre. An atom of Si (3.9 Å from the guest) lies off the sites, 2.24 Å from an atom of Si.", "guest's nearest atoms' distances, Å": {"Ni": [2.53, 2.53, 2.54, 2.55], "Si": [2.63, 2.7, 2.7, 2.76, 2.76, 2.78]}, "guest's Bader charge, e": 0.28, "guest's Bader volume, Å³": 15.8, "guest's moment, μB": 0.0, "relaxation volume, Å³": 24.9, "atoms around the guest (x y z from it, Å)": "Ni -1.41 1.46 1.51; Ni 1.46 -1.41 1.51; Ni -1.53 -1.53 -1.32; Ni 1.57 1.57 -1.24; Si 0.36 0.36 -2.58; Si 0.02 -2.70 0.09; Si -2.70 0.02 0.09; Si 2.76 0.04 0.12; Si 0.04 2.76 0.12; Si 0.03 0.03 2.78"}, "the highest saddle, in r²SCAN": {"on a hop in which": "an atom of Si moves 2.42 Å and the guest moves 2.25 Å", "guest's nearest atoms' distances, Å": {"Si": [2.46, 2.46, 2.51, 2.58, 2.65, 2.7, 2.7, 2.81], "Ni": [2.55, 2.63, 2.63, 2.96, 2.96, 3.0]}, "guest's Bader charge, e": 0.33, "guest's Bader volume, Å³": 13.1, "guest's moment, μB": 0.0, "relaxation volume, Å³": 28.1, "atoms around the guest (x y z from it, Å)": "Si -1.20 1.27 1.74; Si -1.19 -1.74 -1.27; Si -0.48 1.74 -1.75; Ni -2.51 -0.34 0.33; Si 1.83 1.28 -1.29; Ni 0.35 2.59 0.31; Ni 0.35 -0.31 -2.59; Si -1.13 -1.70 1.70; Si 1.74 1.21 1.67; Si 1.74 -1.67 -1.21; Si 1.68 -1.60 1.59; Ni 0.29 -2.94 0.20; Ni 0.28 -0.20 2.94; Ni 2.98 -0.18 0.18"}, "path": {"about": "Energies here are r²SCAN's with the quicker settings, over form A, which is the lowest with the final ones. These hops can be repeated without end, and each round advances the guest by 3.81 Å along [1 0 -1] on average.", "forms": {"A": {"energy, eV": 0.0, "form": "The guest is on a site of Si, 0.1 Å from its centre. An atom of Si (3.9 Å from the guest) lies off the sites, 2.24 Å from an atom of Si."}, "B": {"energy, eV": 0.13, "form": "The guest is on a site of Si, 0.12 Å from its centre. An atom of Si (2.6 Å from the guest) lies off the sites, 2.24 Å from an atom of Si."}, "C": {"energy, eV": 1.05, "form": "The guest lies off the sites, 2.33 Å from the nearest."}, "D": {"energy, eV": 0.21, "form": "The guest is on a site of Si, 0.03 Å from its centre. An atom of Si (2.8 Å from the guest) lies off the sites, 2.25 Å from an atom of Si."}}, "hops": [{"from": "B", "to": "C", "in which": "an atom of Si moves 2.42 Å and the guest moves 2.25 Å", "top, eV": 1.9}, {"from": "C", "to": "B", "in which": "an atom of Si moves 2.42 Å and the guest moves 2.25 Å", "top, eV": 1.9}, {"from": "B", "to": "D", "in which": "an atom of Si moves 0.57 Å", "top, eV": 0.23}, {"from": "D", "to": "B", "in which": "an atom of Si moves 0.57 Å", "top, eV": 0.23}]}, "run_times": ["r²SCAN relaxation of the perfect supercell, in our DFT code (192 atoms): 103 s on 16 vCPUs (AMD EPYC).", "r²SCAN single points at the full cutoff, on the fine mesh with a search for lower electronic states, and on the coarse mesh, in our DFT code, 4 runs (192 to 193 atoms): 64 to 103 s each on one H100.", "single points in PBEsol, RPBE, optB86b-vdW, in our DFT code, 2 runs (192 to 193 atoms): 13 to 34 s each on one H100.", "relaxations of a reference crystal or molecule in each functional, in our DFT code, 8 runs (1 to 8 atoms): 6 to 19 s each on 8 vCPUs (AMD EPYC).", "a search for forms and paths with the learned potential PET-MAD-S 1.6, which only proposes structures, 2 runs (193 atoms): 3,887 to 4,076 s each on 16 vCPUs (AMD EPYC).", "a stretch of the search for the lowest path, which is many r²SCAN relaxations and elastic bands, in our DFT code (193 atoms): 176 s on one H100."]}